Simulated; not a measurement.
{"series": "Ordered monolayers: R = 1H,1H,2H,2H-perfluorodecyl; bare Ru(0001); 3.17 molecules per nm²", "what_changes": "the head", "about": "These values are gathered from the members' own records, and the series may have further members that aren't given here. A pair of members is compared in the methods that have both. The methods disagree on it if two put it in opposite orders, each by more than any stated margin, and it's otherwise too close to tell if one is within that margin. Signs are counted likewise. A percentage is null where the mean size is within the margin. Agreement between methods doesn't show that they're right.", "quantities": [{"quantity": "the energy of the equation, per molecule, in eV", "methods_and_checks": ["Plane-wave PAW DFT in VASP 6.6.1, at 0 K with no vibrations. rev-vdW-DF2 relaxed the structures, and r²SCAN+rVV10, optB88-vdW and BEEF-vdW are single points on those. These calculations missed our marks against measured monolayers, as their changes of work function are off by 69 to 87%, mostly too negative, and their energies are unchecked. A second, harder search of 55 random layers found a packing over 0.1 eV lower for 3 of them, by up to 0.3 eV (16%). It moved their changes of work function, which depend strongly on the packing, by about 0.14 eV (12%) on average, and by up to 1.6 eV."], "members": [{"member": "R–COOH → RCOO* + ½ H₂", "rev-vdW-DF2": -1.97, "r²SCAN+rVV10": -2.29, "optB88-vdW": -2.52, "BEEF-vdW": -1.87}, {"member": "R–C≡CH → RCC* + ½ H₂", "rev-vdW-DF2": -3.26, "r²SCAN+rVV10": -3.63, "optB88-vdW": -3.49, "BEEF-vdW": -2.88}, {"member": "R–NH₂ → RNH₂*", "rev-vdW-DF2": -1.84, "r²SCAN+rVV10": -2.11, "optB88-vdW": -2.26, "BEEF-vdW": -1.67}, {"member": "R–OH → RO* + ½ H₂", "rev-vdW-DF2": -1.41, "r²SCAN+rVV10": -1.68, "optB88-vdW": -1.88, "BEEF-vdW": -1.25}, {"member": "R–PO(OH)₂ → RPO₃* + H₂", "rev-vdW-DF2": -2.57, "r²SCAN+rVV10": -2.96, "optB88-vdW": -3.1, "BEEF-vdW": -2.3}, {"member": "R–PO(OH)₂ → RPO₃H* + ½ H₂", "rev-vdW-DF2": -2.63, "r²SCAN+rVV10": -3.07, "optB88-vdW": -3.16, "BEEF-vdW": -2.3}, {"member": "R–SH → RS* + ½ H₂", "rev-vdW-DF2": -2.8, "r²SCAN+rVV10": -3.17, "optB88-vdW": -3.17, "BEEF-vdW": -2.51}, {"member": "R–SO₃H → RSO₃* + ½ H₂", "rev-vdW-DF2": -2.47, "r²SCAN+rVV10": -2.96, "optB88-vdW": -2.99, "BEEF-vdW": -2.24}], "agreement": {"margin": 0.1, "all methods": {"on_each_member's_sign": {"agree": 8, "disagree": 0}, "on_each_pair's_order": {"agree": 23, "disagree": 0, "too_close_to_tell": 5}}, "r²SCAN+rVV10 against rev-vdW-DF2": {"on_each_member's_sign": {"agree": 8, "disagree": 0}, "on_each_pair's_order": {"agree": 25, "disagree": 0, "too_close_to_tell": 3}, "mean_difference": -0.365, "mean_absolute_difference_as_percent_of_the_mean_size": 15.4, "mean_absolute_difference_in_changes_between_members_as_percent_of_their_mean_size": 13.1}, "optB88-vdW against rev-vdW-DF2": {"on_each_member's_sign": {"agree": 8, "disagree": 0}, "on_each_pair's_order": {"agree": 24, "disagree": 0, "too_close_to_tell": 4}, "mean_difference": -0.453, "mean_absolute_difference_as_percent_of_the_mean_size": 19.1, "mean_absolute_difference_in_changes_between_members_as_percent_of_their_mean_size": 17.2}, "BEEF-vdW against rev-vdW-DF2": {"on_each_member's_sign": {"agree": 8, "disagree": 0}, "on_each_pair's_order": {"agree": 25, "disagree": 0, "too_close_to_tell": 3}, "mean_difference": 0.241, "mean_absolute_difference_as_percent_of_the_mean_size": 10.2, "mean_absolute_difference_in_changes_between_members_as_percent_of_their_mean_size": 16.2}}}, {"quantity": "the change of work function, in eV", "methods_and_checks": ["Plane-wave PAW DFT in VASP 6.6.1, at 0 K with no vibrations. rev-vdW-DF2 relaxed the structures, and r²SCAN+rVV10, optB88-vdW and BEEF-vdW are single points on those. These calculations missed our marks against measured monolayers, as their changes of work function are off by 69 to 87%, mostly too negative, and their energies are unchecked. A second, harder search of 55 random layers found a packing over 0.1 eV lower for 3 of them, by up to 0.3 eV (16%). It moved their changes of work function, which depend strongly on the packing, by about 0.14 eV (12%) on average, and by up to 1.6 eV."], "members": [{"member": "R–COOH → RCOO* + ½ H₂", "rev-vdW-DF2": -0.08, "r²SCAN+rVV10": -0.07, "optB88-vdW": -0.02, "BEEF-vdW": 0.1}, {"member": "R–C≡CH → RCC* + ½ H₂", "rev-vdW-DF2": 0.32, "r²SCAN+rVV10": 0.33, "optB88-vdW": 0.36, "BEEF-vdW": 0.48}, {"member": "R–NH₂ → RNH₂*", "rev-vdW-DF2": -1.43, "r²SCAN+rVV10": -1.46, "optB88-vdW": -1.42, "BEEF-vdW": -1.3}, {"member": "R–OH → RO* + ½ H₂", "rev-vdW-DF2": 0.02, "r²SCAN+rVV10": 0.05, "optB88-vdW": 0.07, "BEEF-vdW": 0.19}, {"member": "R–PO(OH)₂ → RPO₃* + H₂", "rev-vdW-DF2": 0.79, "r²SCAN+rVV10": 0.9, "optB88-vdW": 0.87, "BEEF-vdW": 1.04}, {"member": "R–PO(OH)₂ → RPO₃H* + ½ H₂", "rev-vdW-DF2": -0.55, "r²SCAN+rVV10": -0.52, "optB88-vdW": -0.49, "BEEF-vdW": -0.32}, {"member": "R–SH → RS* + ½ H₂", "rev-vdW-DF2": -0.4, "r²SCAN+rVV10": -0.39, "optB88-vdW": -0.34, "BEEF-vdW": -0.2}, {"member": "R–SO₃H → RSO₃* + ½ H₂", "rev-vdW-DF2": -0.83, "r²SCAN+rVV10": -0.83, "optB88-vdW": -0.79, "BEEF-vdW": -0.6}], "agreement": {"margin": 0.3, "all methods": {"on_each_member's_sign": {"agree": 5, "disagree": 0, "too_close_to_tell": 3}, "on_each_pair's_order": {"agree": 23, "disagree": 0, "too_close_to_tell": 5}}, "r²SCAN+rVV10 against rev-vdW-DF2": {"on_each_member's_sign": {"agree": 6, "disagree": 0, "too_close_to_tell": 2}, "on_each_pair's_order": {"agree": 24, "disagree": 0, "too_close_to_tell": 4}, "mean_difference": 0.0213, "mean_absolute_difference_as_percent_of_the_mean_size": 5.2, "mean_absolute_difference_in_changes_between_members_as_percent_of_their_mean_size": 5.1}, "optB88-vdW against rev-vdW-DF2": {"on_each_member's_sign": {"agree": 6, "disagree": 0, "too_close_to_tell": 2}, "on_each_pair's_order": {"agree": 24, "disagree": 0, "too_close_to_tell": 4}, "mean_difference": 0.05, "mean_absolute_difference_as_percent_of_the_mean_size": 9.0, "mean_absolute_difference_in_changes_between_members_as_percent_of_their_mean_size": 2.8}, "BEEF-vdW against rev-vdW-DF2": {"on_each_member's_sign": {"agree": 5, "disagree": 0, "too_close_to_tell": 3}, "on_each_pair's_order": {"agree": 23, "disagree": 0, "too_close_to_tell": 5}, "mean_difference": 0.194, "mean_absolute_difference_as_percent_of_the_mean_size": 35.1, "mean_absolute_difference_in_changes_between_members_as_percent_of_their_mean_size": 6.0}}}]}